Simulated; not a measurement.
{"series": "Local modes of N_O–Sr_Hf in monoclinic HfO₂, by charge", "what_changes": "the charge", "about": "These values are gathered from the members' own records, and the series may have further members that aren't given here. A pair of members is compared in the methods that have both. The methods disagree on it if two put it in opposite orders, each by more than any stated margin, and it's otherwise too close to tell if one is within that margin. Signs are counted likewise. A percentage is null where the mean size is within the margin. Agreement between methods doesn't show that they're right.", "quantities": [{"quantity": "the harmonic wavenumber of the highest local vibrational mode of the defect's light atoms and their neighbours, in cm⁻¹", "methods_and_checks": ["Plane-wave PAW DFT in VASP, by finite displacements, in cells of 64 to 224 sites. Each method relaxes the defect itself, on one fixed lattice. A mode counts as local only outside the host's phonon bands, so a defect with none may still vibrate faster than one whose mode lies in a gap between them. Another method's value is for the mode that is highest in r²SCAN, though it may not be that method's own highest. It's r²SCAN's value times their ratio, which may be from a smaller cell or fewer k-points. A small v is a vacancy. For modes of heavier atoms, r²SCAN passed a check against 45 measured lines in semiconductors, with none in an oxide. It found no mode for one. Its harmonic values of the rest were 2.0% off on average and 9% at worst, and its changes between defects in one host were 8% off, with the right sign in 269 of the 270 that were over 3%. HSE06 was about 2% off, and PBEsol and RPBE 3 to 4% too low."], "members": [{"member": "-1", "note": "In r²SCAN it lies 4% above the host's phonon bands, but so near them that the longest longitudinal optical waves, which the cell lacks, may reach it. The light atom with the largest share is N (66%), which is nearest to O at 1.54 Å and Hf at 2.05 Å.", "r²SCAN": 853.0, "HSE06": 893.0, "PBEsol": 847.0, "RPBE": 820.0}, {"member": "+2", "note": "In r²SCAN it lies 36% above the host's phonon bands. The light atom with the largest share is N (61%), which is nearest to O at 1.34 Å and O at 1.40 Å.", "r²SCAN": 1118.0, "HSE06": 1180.0, "PBEsol": 1103.0, "RPBE": 1094.0}, {"member": "+3", "note": "In r²SCAN it lies 60% above the host's phonon bands. The light atom with the largest share is N (59%), which is nearest to O at 1.25 Å and O at 1.28 Å.", "r²SCAN": 1314.0, "HSE06": 1429.0, "PBEsol": 1319.0, "RPBE": 1279.0}], "agreement": {"margin": 10.0, "all methods": {"on_each_member's_sign": {"agree": 3, "disagree": 0}, "on_each_pair's_order": {"agree": 3, "disagree": 0}}, "HSE06 against r²SCAN": {"on_each_member's_sign": {"agree": 3, "disagree": 0}, "on_each_pair's_order": {"agree": 3, "disagree": 0}, "mean_difference": 72.3, "mean_absolute_difference_as_percent_of_the_mean_size": 6.6, "mean_absolute_difference_in_changes_between_members_as_percent_of_their_mean_size": 16.3}, "PBEsol against r²SCAN": {"on_each_member's_sign": {"agree": 3, "disagree": 0}, "on_each_pair's_order": {"agree": 3, "disagree": 0}, "mean_difference": -5.33, "mean_absolute_difference_as_percent_of_the_mean_size": 0.8, "mean_absolute_difference_in_changes_between_members_as_percent_of_their_mean_size": 4.3}, "RPBE against r²SCAN": {"on_each_member's_sign": {"agree": 3, "disagree": 0}, "on_each_pair's_order": {"agree": 3, "disagree": 0}, "mean_difference": -30.7, "mean_absolute_difference_as_percent_of_the_mean_size": 2.8, "mean_absolute_difference_in_changes_between_members_as_percent_of_their_mean_size": 2.4}}}]}